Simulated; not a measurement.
{"formula": "Y10B2Br15", "space_group": "P-1", "property": "plasma frequency and Fermi velocity", "method": {"name": "r²SCAN+rVV10", "program": "The DFT code and BoltzTraP2 26.3.1", "known_error": "In our tests on 28 metals, its plasma frequencies missed the measured ones by 13% in the median and were mostly too high, most of all in the magnets Fe and FeSn, at 1.7 and 2.6 times the measured."}, "notes": ["BoltzTraP2 interpolated the bands from 1156 irreducible k-points. The sums over the Fermi surface are at 300 K, without spin–orbit coupling. The plasma frequency is Drude's, unscreened. All electrons are taken to have one mean free path λ, which isn't calculated. Correlations that make electrons heavier are left out."], "structure": {"cell": {"a": 8.902, "b": 9.692, "c": 10.476, "alpha": 91.09, "beta": 114.54, "gamma": 110.95}, "sites": [["Y", "2i", 0.1986, 0.5882, 0.7204], ["Y", "2i", 0.2755, 0.9245, 0.9507], ["Y", "2i", 0.3252, 0.2565, 0.1808], ["Y", "2i", 0.4155, 0.9616, 0.6744], ["Y", "2i", 0.4746, 0.2964, 0.9024], ["B", "2i", 0.4671, 0.817, 0.8753], ["Br", "1a", 0, 0, 0], ["Br", "2i", 0.0629, 0.3469, 0.232], ["Br", "2i", 0.1128, 0.7022, 0.4647], ["Br", "2i", 0.157, 0.0568, 0.6976], ["Br", "2i", 0.2253, 0.4081, 0.9416], ["Br", "2i", 0.2817, 0.7569, 0.1808], ["Br", "2i", 0.357, 0.1157, 0.4193], ["Br", "2i", 0.406, 0.4569, 0.6507]], "relaxed_in": "r²SCAN+rVV10", "starting_structure": "a guess, made by putting other elements into another crystal's structure, and relaxing or resizing it with learned potentials"}, "values": {"plasma_frequency_eV": 1.09, "rms_fermi_velocity_1e5_m_per_s": 1.97, "resistivity_times_mean_free_path_1e-16_ohm_m2": 85.5, "lowest_plasma_frequency_eV": 0.65, "highest_plasma_frequency_eV": 1.46, "resistivity_times_mean_free_path_along_best_axis_1e-16_ohm_m2": 51.0, "resistivity_times_mean_free_path_along_worst_axis_1e-16_ohm_m2": 193}, "ground_state": {"method": "r²SCAN+rVV10", "program": "dft", "energy_above_hull_meV_per_atom": 0, "magnetic_order": "none"}, "notes_on_the_results": {"notes": ["The plasma frequency is 1.46 eV at 17° from b, 1.02 at 18° from the normal to the bc plane and 0.65 at 16° from the normal to the ab plane, with a root mean square of 1.09. On their own k-mesh, these sums have 0.33 states per eV and atom at the Fermi level.", "The resistivity times λ is 51.0 × 10⁻¹⁶ Ω m² at 13° from b, 97.2 at 19° from the normal to the bc plane and 193 at 12° from the normal to the ab plane, with a harmonic mean of 85.5."]}, "run_times": {"this_property": ["r²SCAN+rVV10 single point with band energies, 7 runs (27 atoms, 80 k-points): from 31 s (bands at 62 k-points) to 6.8 min (bands at 1,156 k-points) on 16 vCPUs, summing to 16 min.", "BoltzTraP2, band interpolation and Boltzmann transport, 4 runs (27 atoms): from 2 s (6 bands, 442 irreducible k-points) to 5 s (6 bands, 1,156 irreducible k-points) on 4 vCPUs (AMD EPYC), summing to 13 s.", "Together these used 4.3 vCPU-hours."]}}